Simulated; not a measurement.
{"formula": "FrAgF6", "space_group": "R-3m", "property": "electric field gradients and quadrupole couplings", "method": {"name": "r²SCAN", "program": "dft", "known_error": "In our tests on 74 crystals, 83 quadrupole couplings of various elements lay typically 10% from the measured ones, and within 25% four times in five, though small ones can be far off."}, "notes": ["The gradients are for atoms at rest. Vzz is the tensor's principal value of largest size.", "We haven't compared a gradient at Fr with measurement, so the known error doesn't cover it.", "The values leave out spin–orbit coupling.", "The remaining notes are on the crystal's structure and ground state.", "Nearly all the compounds of Fr from which the hull is built are copies of like elements' compounds, so a missing competing phase is likelier than usual.", "In our tests on oxides and fluorides of Cu or Ag that is beyond divalent, the gap in r²SCAN was typically 45 to 65% narrower than HSE06's, which may itself be too wide.", "With spin–orbit coupling a gap in r²SCAN is usually too narrow, so it needn't be nearer the real one than the gap without."], "structure": {"cell": {"a": 8.049, "c": 8.114}, "sites": [["Fr", "3a", 0, 0, 0], ["Ag", "3b", 0, 0, 0.5], ["F", "18h", 0.11, 0.89, 0.6368]], "relaxed_in": "r²SCAN", "starting_structure": "a guess, made by putting other elements into another crystal's structure, with its cell estimated from like compounds, by learned potentials and a fit to DFT's volumes"}, "values": {"sites": {"Fr": {"Vzz_1e21_V_per_m2": -5.33, "asymmetry": 0.0}, "Ag": {"Vzz_1e21_V_per_m2": 0.45, "asymmetry": 0.0, "Vzz_axis": "along c"}, "F": {"Vzz_1e21_V_per_m2": 30.3, "asymmetry": 0.04}}}, "ground_state": {"method": "r²SCAN", "program": "dft", "energy_above_hull_meV_per_atom": 0, "magnetic_order": "none"}, "notes_on_the_results": {"notes": ["By Löwdin's projections, Ag's d orbitals hold 8.53 electrons, and dxy + dx²−y² − (dxz + dyz)/2 − dz² is +0.02, with z along the axis of Vzz. These counts move charge from anions to cations, so they compare only between sites with like neighbours, and to about 0.03 electron. A positive imbalance makes Vzz more positive, but uneven p orbitals, which aren't counted, often outweigh it."]}, "run_times": {"this_property": ["r²SCAN single point with electric field gradients (8 atoms, 7×7×7 k-mesh): 9 s on 4 vCPUs (Intel Xeon).", "r²SCAN single point (8 atoms, 7×7×7 k-mesh): 13 s on 4 vCPUs (Intel Xeon).", "Together these used 88 vCPU-seconds."]}}